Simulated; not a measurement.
{"material": "P4₂/mnm FeF₂(001) on R-3m MgAl₂Se₄(0001)", "family": "junctions of semiconductors and insulators", "design": {"substrate": "MgAl2Se4", "film": "FeF2", "fit": 1}, "method": "One abrupt interface between two stoichiometric slabs in vacuum, at 0 K, with the film strained to the substrate. Indices are on the axes of each space group's standard setting. Each crystal was relaxed beforehand in r²SCAN+rVV10 in VASP. The learned potential PET-MAD ranked its faces and endings, and with D3 chose the arrangement, and but for magnetic metals and some other magnets set the film's thinning and inner displacements and each slab's far face, which DFT holds as they are. r²SCAN+rVV10 in our DFT code (PAW, 480 eV, dipole correction) relaxed up to 6 Å on each side of the interface, and the same atoms of each slab alone, for up to three pairs of endings. The values are those of the pair with the highest work of separation less the cost of its two cuts, which is the potential's less what the bare slabs gain in DFT. Band edges are those of the unstrained bulk crystals in HSE06, plus any spin–orbit shift from r²SCAN in VASP, lined up by the atoms' potentials in each slab's middle, and followed to the interface along any field there.", "check_against_measurements": {"summary": "The valence offsets were compared with published measurements on 103 pairs, whatever face was measured, and the conduction offsets on 40, many of them derived from measured gaps. They were 0.91 and 0.93 eV off (root mean square). Half of the valence offsets were within 0.38 eV, but 19 missed by over 1 eV, and the worst by 3.9 eV. Sorted afterwards, those with a face that is said to be made neutral by a partly filled plane, or with a warning of a field, did no better than predicting no change, and those with a gap of over 6 eV were about 1.2 eV off. The work and the dipole are unchecked. About a fifth of the library was added after this comparison: most of its magnets, ordered alloys and semimetals, every crystal of over 24 atoms, and those with Pr, Nd or a noble gas.", "properties": {"valence offset": {"bar": "missed, with a mean error in a change of 0.92 eV, against a bar of 0.35 and 1.76 for predicting no change", "least_change_taken_as_resolved": "0.95 eV"}, "conduction offset": {"bar": "missed, with a mean error in a change of 0.70 eV, against a bar of 0.35 and 1.42 for predicting no change", "least_change_taken_as_resolved": "0.95 eV"}}}, "known_limit": "Our DFT code often warns that a k-mesh, which is shifted off Γ, lacks the crystal's symmetry. For 107 bulk crystals with that warning, the HSE06 gaps were within 0.1 eV of VASP's. Its effect on the slabs is untested.", "warnings": ["HSE06 can miss a magnet's gap by over 1 eV. It makes those of iron(III)'s and chromium(III)'s oxides too wide, and those of manganese(II)'s compounds too narrow.", "Nothing tests how far the two crystals would react in time, or whether this interface could be grown. Other faces, endings or oxygen contents can give very different values."], "caution": "Some of these results are doubtful; see the notes after them.", "substrate": {"formula": "MgAl2Se4", "space_group": "R-3m", "lattice_lengths_A": [3.874, 3.874, 38.571], "face": "(0001)", "cells_in_the_ending": 1, "outer_planes_before_relaxing": "Se, Al at 1.1 Å", "on_the_relaxed_bare_face": "each element's outermost atom lies at a depth of 0.0 Å for Se, 1.1 Å for Al and 4.8 Å for Mg", "hse06_gap_eV": 1.96, "r2scan_rvv10_gap_without_spin_orbit_coupling_eV": 1.75, "spin_orbit_coupling_included": true, "bare_ionisation_energy_eV": 5.38, "bare_electron_affinity_eV": 3.42}, "film": {"formula": "FeF2", "space_group": "P4_2/mnm", "lattice_lengths_A": [4.618, 4.618, 3.331], "face": "(001)", "cells_in_the_ending": 1, "outer_planes_before_relaxing": "FeF₂, FeF₂ at 1.7 Å", "on_the_relaxed_bare_face": "each element's outermost atom lies at a depth of 0.0 Å for F and 0.1 Å for Fe", "space_group_note": "The group is that without the spins. The cell was relaxed in a magnetic order of lower symmetry.", "note": "The lattice lengths are the unstrained crystal's, and the bare levels the strained film's.", "hse06_gap_eV": 3.71, "r2scan_rvv10_gap_without_spin_orbit_coupling_eV": 1.29, "spin_orbit_coupling_included": false, "bare_ionisation_energy_eV": 5.29, "bare_electron_affinity_eV": 1.58}, "fit": "3 cells of FeF₂(001) on 5 of MgAl₂Se₄(0001), with [110] along [10-10], in 65.0 Å² and 196 atoms; the film is strained by +2.7% and −1.1% in the plane and −0.9% along its normal", "values": {"valence_offset_eV": 0.38, "conduction_offset_eV": 2.13, "work_of_separation_J_per_m2": 0.45, "shortest_distance_across_A": 2.63, "interface_dipole_eV": 0.29, "alignment": "staggered (type II), with the lower conduction edge in MgAl₂Se₄ and the higher valence edge in FeF₂"}, "standard_errors": {}, "definitions": {"valence_offset_eV": "The film's valence edge less the substrate's.", "conduction_offset_eV": "The film's conduction edge less the substrate's.", "work_of_separation_J_per_m2": "The energy to part the interface into two relaxed slabs, with the film still strained.", "shortest_distance_across_A": "The shortest distance between an atom of the substrate and one of the film.", "interface_dipole_eV": "How far joining raises the film's levels against the substrate's, from where a common vacuum level puts them."}, "search": ["the learned potential PET-MAD, with D3's dispersion, relaxed 32 placings, and has a work of separation of 0.45 J/m² for this one", "MgAl₂Se₄ ends, before relaxing and in one cell of its face, in Se, Al at 1.1 Å", "FeF₂ ends, before relaxing and in one cell of its face, in FeF₂, FeF₂ at 1.7 Å", "the potential has no spin, and was given Zn in place of Fe"], "other_endings": [], "bonding": "shortest distance across 2.63 Å (Fe–Se, the film's atom first); contacts within 1.17 times their covalent radii and 0.7 Å of both atoms' shortest: Fe–Se 3.1 per nm² at 2.63–2.64 Å", "magnetism": ["bulk FeF₂ is antiferromagnetic, with 3.7 µB on Fe, which came lowest from 7 collinear starts in VASP's r²SCAN before it was relaxed; longer and non-collinear orders weren't tried, and the real crystal's may differ", "in our DFT code's spheres, which differ from VASP's, its magnetic atoms nearest the interface have 3.2 µB on Fe, against 3.2 µB on Fe at the bare face; inside the slab they have 3.4 µB on Fe", "FeF₂'s cells are counted as magnetic ones, and its slab's moments needn't cancel", "with spins started as in the bulk, the joined cell has −0.1 µB, and its parts 0.0"], "moments_of_the_structures_atoms_bohr_magnetons": [-0.0, -0.0, 0.0, -0.0, -0.0, -0.0, -0.0, 0.0, 0.0, 0.0, 0.0, 0.0, 0.0, 0.01, -0.0, -0.0, -0.0, -0.0, 0.0, -0.0, -0.0, 0.0, 0.0, 0.0, 0.0, 0.0, 0.0, 0.01, -0.0, -0.0, -0.0, -0.0, 0.0, -0.0, -0.0, 0.0, -0.0, 0.0, 0.0, -0.0, -0.0, 0.0, -0.0, -0.0, -0.0, -0.0, 0.0, -0.0, -0.0, 0.0, -0.0, 0.0, 0.0, 0.0, 0.0, 0.01, -0.0, -0.0, -0.0, -0.0, 0.0, -0.0, -0.0, 0.0, -0.0, 0.0, 0.0, 0.0, 0.0, 0.01, -3.17, -0.04, -0.04, 3.39, -0.03, -0.03, -3.38, 0.01, 0.01, 3.43, -0.02, -0.02, -3.39, 0.01, 0.01, 3.43, -0.01, -0.01, -3.39, 0.01, 0.01, 3.44, -0.01, -0.01, -3.39, 0.01, 0.01, 3.44, -0.01, -0.01, -3.39, 0.01, 0.01, 3.42, -0.0, -0.0, -3.35, 0.02, 0.02, 3.24, 0.04, 0.04, -3.17, -0.04, -0.04, 3.39, -0.03, -0.03, -3.38, 0.01, 0.01, 3.43, -0.02, -0.02, -3.39, 0.01, 0.01, 3.44, -0.01, -0.01, -3.39, 0.01, 0.01, 3.44, -0.01, -0.01, -3.39, 0.01, 0.01, 3.44, -0.01, -0.01, -3.39, 0.01, 0.01, 3.42, -0.0, -0.0, -3.35, 0.02, 0.02, 3.25, 0.04, 0.04, -3.17, -0.04, -0.04, 3.39, -0.03, -0.03, -3.38, 0.01, 0.01, 3.43, -0.02, -0.02, -3.39, 0.01, 0.01, 3.43, -0.01, -0.01, -3.39, 0.01, 0.01, 3.44, -0.01, -0.01, -3.39, 0.01, 0.01, 3.44, -0.01, -0.01, -3.39, 0.01, 0.01, 3.43, -0.0, -0.0, -3.35, 0.01, 0.01, 3.21, 0.04, 0.04], "structure": {"cell_A": [[0.0, 6.71, 0.0], [-9.685, -3.355, 0.0], [0.0, 0.0, 60.48]], "symbols": "Se Al Se Mg Se Al Se Se Al Se Mg Se Al Se Se Al Se Mg Se Al Se Se Al Se Mg Se Al Se Se Al Se Mg Se Al Se Se Al Se Mg Se Al Se Se Al Se Mg Se Al Se Se Al Se Mg Se Al Se Se Al Se Mg Se Al Se Se Al Se Mg Se Al Se Fe F F Fe F F Fe F F Fe F F Fe F F Fe F F Fe F F Fe F F Fe F F Fe F F Fe F F Fe F F Fe F F Fe F F Fe F F Fe F F Fe F F Fe F F Fe F F Fe F F Fe F F Fe F F Fe F F Fe F F Fe F F Fe F F Fe F F Fe F F Fe F F Fe F F Fe F F Fe F F Fe F F Fe F F Fe F F Fe F F Fe F F Fe F F Fe F F Fe F F Fe F F Fe F F", "substrate_atoms": 70, "positions_from_the_learned_potential_A": [[-5.81, 1.1, 7.3], [-7.75, 2.22, 8.36], [-7.75, 2.24, 10.65], [-5.81, 1.12, 12.08], [-5.81, 3.36, 13.51], [-7.75, 0.0, 15.8], [-5.81, 1.12, 16.85], [-5.81, 3.36, 20.17], [-5.81, 1.12, 21.22], [-5.81, 1.12, 23.51], [-7.75, -0.0, 24.94], [-7.76, 2.23, 26.35], [-7.69, 2.19, 28.64], [-7.69, -0.01, 29.72], [-1.93, 1.1, 7.3], [-3.87, 2.22, 8.36], [-3.87, 2.24, 10.65], [-1.94, 1.12, 12.08], [-1.94, 3.36, 13.51], [-3.87, 0.0, 15.8], [-1.94, 1.12, 16.85], [-1.94, 3.36, 20.17], [-1.94, 1.12, 21.22], [-1.94, 1.12, 23.51], [-3.87, -0.0, 24.94], [-3.86, 2.23, 26.35], [-3.93, 2.19, 28.63], [-3.93, -0.01, 29.71], [-3.87, 4.46, 7.3], [-5.81, -1.13, 8.36], [-5.81, -1.12, 10.65], [-3.87, 4.47, 12.08], [-3.87, -0.0, 13.51], [-5.81, 3.36, 15.8], [-3.87, 4.47, 16.85], [-3.87, -0.0, 20.17], [-3.87, 4.47, 21.22], [-3.87, 4.47, 23.51], [-5.81, 3.36, 24.94], [-5.81, -1.12, 26.33], [-5.81, -1.15, 28.61], [-5.81, 3.35, 29.64], [-7.74, -2.25, 7.3], [-9.68, -1.13, 8.36], [-9.68, -1.12, 10.65], [-7.75, -2.24, 12.08], [-7.75, -0.0, 13.51], [-0.0, 0.0, 15.8], [-7.75, -2.24, 16.85], [-7.75, -0.0, 20.17], [-7.75, -2.24, 21.22], [-7.75, -2.24, 23.51], [0.0, 0.0, 24.94], [-9.68, -1.12, 26.41], [-9.64, -1.11, 28.7], [-9.67, 3.32, 29.67], [-9.68, 1.1, 7.3], [-1.93, 5.58, 8.36], [-1.94, 5.59, 10.65], [0.0, 4.47, 12.08], [-0.0, 6.71, 13.51], [-1.94, 3.36, 15.8], [-9.69, 1.12, 16.85], [-0.0, 6.71, 20.17], [0.0, 4.47, 21.22], [-9.69, 1.12, 23.51], [-1.94, 3.36, 24.94], [-1.94, 5.59, 26.4], [-1.99, 5.59, 28.7], [-1.96, 3.33, 29.67], [-2.65, 0.0, 52.92], [-4.49, 0.03, 53.17], [-0.82, -0.03, 53.18], [-2.65, 3.36, 51.7], [-2.61, 1.37, 51.48], [-2.69, 5.34, 51.49], [-2.65, 0.0, 49.93], [-4.62, 0.07, 50.02], [-0.68, -0.06, 50.02], [-2.65, 3.36, 48.43], [-2.56, 1.33, 48.43], [-2.75, 5.39, 48.43], [-2.65, 0.0, 46.78], [-4.63, 0.11, 46.78], [-0.68, -0.1, 46.78], [-2.65, 3.36, 45.13], [-2.56, 1.33, 45.13], [-2.75, 5.39, 45.13], [-2.65, 0.0, 43.48], [-4.63, 0.11, 43.48], [-0.68, -0.1, 43.48], [-2.65, 3.36, 41.83], [-2.56, 1.33, 41.83], [-2.75, 5.39, 41.83], [-2.65, 0.0, 40.18], [-4.63, 0.11, 40.18], [-0.68, -0.1, 40.18], [-2.65, 3.36, 38.53], [-2.56, 1.33, 38.53], [-2.75, 5.39, 38.53], [-2.65, 0.0, 36.88], [-4.63, 0.11, 36.88], [-0.68, -0.1, 36.88], [-2.67, 3.35, 35.35], [-2.61, 1.32, 35.29], [-2.73, 5.39, 35.29], [-2.65, -0.01, 33.65], [-4.58, 0.05, 33.8], [-0.72, -0.05, 33.82], [-2.56, 3.34, 32.29], [-2.58, 1.43, 32.16], [-2.62, 5.26, 32.15], [-9.11, 0.0, 52.92], [-1.26, 3.38, 53.17], [-7.27, -0.03, 53.18], [-9.11, 3.36, 51.7], [-9.06, 1.37, 51.48], [-9.15, -1.37, 51.49], [-9.11, 0.0, 49.93], [-1.39, 3.42, 50.02], [-7.14, -0.06, 50.02], [-9.11, 3.36, 48.43], [-9.02, 1.33, 48.43], [-9.2, -1.32, 48.43], [-9.11, 0.0, 46.78], [-1.4, 3.46, 46.78], [-7.13, -0.1, 46.78], [-9.11, 3.36, 45.13], [-9.02, 1.33, 45.13], [-9.2, -1.32, 45.13], [-9.11, 0.0, 43.48], [-1.4, 3.46, 43.48], [-7.13, -0.1, 43.48], [-9.11, 3.36, 41.83], [-9.02, 1.33, 41.83], [-9.2, -1.32, 41.83], [-9.11, 0.0, 40.18], [-1.4, 3.46, 40.18], [-7.13, -0.1, 40.18], [-9.11, 3.36, 38.53], [-9.02, 1.33, 38.53], [-9.2, -1.32, 38.53], [-9.11, 0.0, 36.88], [-1.4, 3.46, 36.88], [-7.13, -0.1, 36.88], [-9.09, 3.36, 35.35], [-9.04, 1.32, 35.3], [-9.16, -1.32, 35.3], [-9.11, 0.0, 33.65], [-1.35, 3.4, 33.83], [-7.18, -0.05, 33.82], [-9.18, 3.36, 32.29], [-9.11, 1.44, 32.16], [-9.19, -1.43, 32.15], [-5.88, 3.36, 52.92], [-7.71, 3.38, 53.17], [-4.04, 3.33, 53.18], [-5.88, 0.0, 51.7], [-5.84, -1.98, 51.48], [-5.92, 1.99, 51.49], [-5.88, 3.36, 49.93], [-7.85, 3.42, 50.02], [-3.91, 3.29, 50.02], [-5.88, 0.0, 48.43], [-5.79, 4.68, 48.43], [-5.97, 2.03, 48.43], [-5.88, 3.36, 46.78], [-7.85, 3.46, 46.78], [-3.9, 3.25, 46.78], [-5.88, 0.0, 45.13], [-5.79, 4.68, 45.13], [-5.97, 2.03, 45.13], [-5.88, 3.36, 43.48], [-7.85, 3.46, 43.48], [-3.9, 3.25, 43.48], [-5.88, 0.0, 41.83], [-5.79, 4.68, 41.83], [-5.97, 2.03, 41.83], [-5.88, 3.36, 40.18], [-7.85, 3.46, 40.18], [-3.9, 3.25, 40.18], [-5.88, 0.0, 38.53], [-5.79, 4.68, 38.53], [-5.97, 2.03, 38.53], [-5.88, 3.36, 36.88], [-7.85, 3.46, 36.88], [-3.9, 3.25, 36.88], [-5.87, 0.01, 35.36], [-5.82, 4.67, 35.29], [-5.94, 2.05, 35.28], [-5.88, 3.37, 33.65], [-7.82, 3.41, 33.73], [-3.94, 3.32, 33.73], [-5.89, 0.01, 32.33], [-5.86, -1.85, 32.16], [-5.92, 1.87, 32.15]], "relaxed_positions_A": [[-5.81, 1.1, 7.3], [-7.75, 2.22, 8.36], [-7.75, 2.24, 10.65], [-5.81, 1.12, 12.08], [-5.81, 3.36, 13.51], [-7.75, 0.0, 15.8], [-5.81, 1.12, 16.85], [-5.81, 3.36, 20.17], [-5.81, 1.12, 21.22], [-5.81, 1.12, 23.51], [-7.75, 0.0, 24.94], [-7.76, 2.23, 26.36], [-7.69, 2.2, 28.63], [-7.68, -0.01, 29.74], [-1.93, 1.1, 7.3], [-3.87, 2.22, 8.36], [-3.87, 2.24, 10.65], [-1.94, 1.12, 12.08], [-1.94, 3.36, 13.51], [-3.87, 0.0, 15.8], [-1.94, 1.12, 16.85], [-1.94, 3.36, 20.17], [-1.94, 1.12, 21.22], [-1.94, 1.12, 23.51], [-3.87, 0.0, 24.94], [-3.86, 2.23, 26.35], [-3.92, 2.2, 28.62], [-3.94, -0.0, 29.73], [-3.87, 4.46, 7.3], [-5.81, -1.13, 8.36], [-5.81, -1.12, 10.65], [-3.87, 4.47, 12.08], [-3.87, 0.0, 13.51], [-5.81, 3.36, 15.8], [-3.87, 4.47, 16.85], [-3.87, 0.0, 20.17], [-3.87, 4.47, 21.22], [-3.87, 4.47, 23.51], [-5.81, 3.36, 24.94], [-5.81, -1.12, 26.33], [-5.81, -1.14, 28.6], [-5.8, 3.36, 29.65], [-7.74, -2.25, 7.3], [-9.68, -1.13, 8.36], [-9.68, -1.12, 10.65], [-7.75, -2.24, 12.08], [-7.75, 0.0, 13.51], [0.0, 0.0, 15.8], [-7.75, -2.24, 16.85], [-7.75, 0.0, 20.17], [-7.75, -2.24, 21.22], [-7.75, -2.24, 23.51], [0.0, 0.0, 24.94], [-9.68, -1.12, 26.4], [-9.63, -1.11, 28.69], [-9.68, 3.33, 29.64], [-9.68, 1.1, 7.3], [-1.93, 5.58, 8.36], [-1.94, 5.59, 10.65], [0.0, 4.47, 12.08], [0.0, 6.71, 13.51], [-1.94, 3.36, 15.8], [-9.69, 1.12, 16.85], [0.0, 6.71, 20.17], [0.0, 4.47, 21.22], [-9.69, 1.12, 23.51], [-1.94, 3.36, 24.94], [-1.95, 5.59, 26.4], [-2.0, 5.6, 28.68], [-1.95, 3.33, 29.66], [-2.65, 0.0, 53.1], [-4.49, 0.03, 53.36], [-0.82, -0.03, 53.36], [-2.65, 3.35, 51.88], [-2.61, 1.37, 51.67], [-2.69, 5.34, 51.67], [-2.65, 0.0, 50.12], [-4.62, 0.07, 50.2], [-0.68, -0.06, 50.2], [-2.65, 3.36, 48.62], [-2.56, 1.33, 48.61], [-2.75, 5.39, 48.62], [-2.65, 0.0, 46.97], [-4.63, 0.11, 46.97], [-0.68, -0.1, 46.97], [-2.65, 3.36, 45.32], [-2.56, 1.33, 45.31], [-2.75, 5.39, 45.32], [-2.65, 0.0, 43.66], [-4.63, 0.11, 43.67], [-0.68, -0.1, 43.66], [-2.65, 3.36, 42.02], [-2.56, 1.33, 42.01], [-2.75, 5.39, 42.01], [-2.65, 0.0, 40.36], [-4.63, 0.11, 40.37], [-0.68, -0.1, 40.36], [-2.65, 3.36, 38.71], [-2.56, 1.33, 38.71], [-2.75, 5.39, 38.71], [-2.65, 0.0, 37.06], [-4.63, 0.11, 37.07], [-0.68, -0.1, 37.06], [-2.65, 3.36, 35.43], [-2.6, 1.35, 35.4], [-2.71, 5.36, 35.41], [-2.65, -0.0, 33.7], [-4.59, 0.04, 33.79], [-0.71, -0.04, 33.8], [-2.63, 3.35, 32.21], [-2.63, 1.45, 32.16], [-2.66, 5.25, 32.16], [-9.11, 0.0, 53.1], [-1.26, 3.38, 53.36], [-7.27, -0.03, 53.36], [-9.11, 3.35, 51.88], [-9.06, 1.37, 51.67], [-9.15, -1.37, 51.67], [-9.11, 0.0, 50.12], [-1.39, 3.42, 50.2], [-7.14, -0.06, 50.2], [-9.11, 3.36, 48.62], [-9.02, 1.33, 48.61], [-9.2, -1.32, 48.62], [-9.11, 0.0, 46.97], [-1.4, 3.46, 46.97], [-7.13, -0.1, 46.97], [-9.11, 3.36, 45.32], [-9.02, 1.33, 45.31], [-9.2, -1.32, 45.32], [-9.11, 0.0, 43.66], [-1.4, 3.46, 43.67], [-7.13, -0.1, 43.66], [-9.11, 3.36, 42.02], [-9.02, 1.33, 42.01], [-9.2, -1.32, 42.01], [-9.11, 0.0, 40.36], [-1.4, 3.46, 40.37], [-7.13, -0.1, 40.36], [-9.11, 3.36, 38.71], [-9.02, 1.33, 38.71], [-9.2, -1.32, 38.71], [-9.11, 0.0, 37.06], [-1.4, 3.46, 37.07], [-7.13, -0.1, 37.06], [-9.11, 3.36, 35.43], [-9.06, 1.35, 35.41], [-9.16, -1.34, 35.41], [-9.11, 0.0, 33.7], [-1.36, 3.4, 33.81], [-7.17, -0.04, 33.8], [-9.12, 3.36, 32.21], [-9.07, 1.46, 32.16], [-9.14, -1.45, 32.15], [-5.88, 3.36, 53.1], [-7.71, 3.38, 53.36], [-4.04, 3.33, 53.36], [-5.88, -0.0, 51.88], [-5.84, -1.99, 51.67], [-5.92, 1.98, 51.67], [-5.88, 3.36, 50.12], [-7.85, 3.42, 50.2], [-3.91, 3.29, 50.2], [-5.88, 0.0, 48.62], [-5.79, 4.68, 48.61], [-5.97, 2.03, 48.62], [-5.88, 3.36, 46.97], [-7.86, 3.46, 46.97], [-3.9, 3.25, 46.97], [-5.88, 0.0, 45.32], [-5.79, 4.68, 45.31], [-5.97, 2.03, 45.32], [-5.88, 3.36, 43.66], [-7.86, 3.46, 43.67], [-3.9, 3.25, 43.66], [-5.88, 0.0, 42.02], [-5.79, 4.68, 42.01], [-5.97, 2.03, 42.01], [-5.88, 3.36, 40.36], [-7.86, 3.46, 40.37], [-3.9, 3.25, 40.36], [-5.88, 0.0, 38.71], [-5.79, 4.68, 38.71], [-5.97, 2.03, 38.71], [-5.88, 3.36, 37.06], [-7.86, 3.46, 37.07], [-3.9, 3.25, 37.06], [-5.88, 0.0, 35.42], [-5.83, 4.71, 35.41], [-5.93, 2.01, 35.41], [-5.88, 3.36, 33.72], [-7.82, 3.41, 33.8], [-3.94, 3.32, 33.8], [-5.89, 0.01, 32.2], [-5.85, -1.87, 32.19], [-5.92, 1.88, 32.19]], "largest_force_eV_per_A": 0.027}, "notes_on_the_results": {"warnings": ["The slab of FeF₂ carries a field, by which its levels are put 0.23 eV higher at the interface than in its middle. The values are less sure for that.", "FeF₂'s d shells can be filled in several ways of nearly equal energy, and no lower one was sought, in the bulk or in a slab. Its gap and the work are less sure for that."]}, "run_times": ["structure search with the learned potential PET-MAD and D3 (196 atoms): 281 s on 16 vCPUs (Intel Xeon).", "r²SCAN+rVV10 potentials and edges of a bulk crystal in our DFT code, 2 runs (6 to 7 atoms): 6 to 10 s each on 16 vCPUs (AMD EPYC).", "HSE06 band edges of a bulk crystal in our DFT code, 2 runs (6 to 7 atoms): 10 to 11 s each on 16 vCPUs (AMD EPYC).", "r²SCAN+rVV10 relaxation of a slab in our DFT code (196 atoms): 3,656 s on 60 vCPUs (Intel Xeon).", "r²SCAN+rVV10 single point of a slab in our DFT code (196 atoms): 722 s on 60 vCPUs (Intel Xeon).", "r²SCAN+rVV10 relaxation of a slab in our DFT code, 2 runs (70 to 126 atoms): 54 to 1,548 s each on 16 vCPUs (AMD EPYC, Intel Xeon).", "r²SCAN+rVV10 single point of a slab in our DFT code, 2 runs (70 to 126 atoms): 19 to 272 s each on 16 vCPUs (AMD EPYC, Intel Xeon)."]}